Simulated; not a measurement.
{"formula": "GeSbS", "space_group": "Pnna", "property": "effective masses", "method": {"name": "r²SCAN+rVV10 without spin–orbit coupling or phonons, as the bare bands' conductivity masses, averaged over each edge's carriers at 300 K", "program": "The DFT code and BoltzTraP2 26.3.1", "known_error": "In our tests against HSE06 with spin–orbit coupling, r²SCAN's mean masses were 8% off for the electrons of 12 semiconductors and 13% off for the holes of nine, which were mostly too light."}, "notes": ["The layers lie in the ab plane.", "A carrier's mass is the harmonic mean over directions.", "The distance to the next band is the least at one k-point, among the states within 0.1 eV of the edge.", "Spin–orbit coupling on its heavy atoms can change the masses markedly.", "Coordinates of k are in the reciprocal axes of the conventional cell.", "The remaining notes are on the crystal's structure and ground state.", "The gap in r²SCAN+rVV10 is typically 20 to 30% too narrow, by our tests."], "values": {"electron_mass_mₑ": 0.45, "electron_masses_by_direction_mₑ": {"along b": 0.39, "along c": 0.42, "along a": 0.55}, "electron_mass_within_layers_mₑ": 0.46, "electron_density_of_states_mass_mₑ": 1.2, "effective_density_of_conduction_states_at_300_K_per_cm3": 3.2e+19, "conduction_bottom_at": "near k = (0.23, 0.39, 0.5)", "distance_to_the_next_conduction_band_eV": 0.0, "hole_mass_mₑ": 1.6, "hole_masses_by_direction_mₑ": {"along b": 1.4, "along c": 1.6, "along a": 1.7}, "hole_mass_within_layers_mₑ": 1.6, "hole_density_of_states_mass_mₑ": 2.5, "effective_density_of_valence_states_at_300_K_per_cm3": 1e+20, "valence_top_at": "near k = (0.31, 0, 0)", "distance_to_the_next_valence_band_eV": 0.0}, "structure": {"cell": {"a": 5.291, "b": 10.404, "c": 12.58}, "sites": [["Ge", "4c", 0.25, 0, 0.2489], ["Ge", "4d", 0.6685, 0.25, 0.25], ["Sb", "8e", 0.0779, 0.6053, 0.8856], ["S", "8e", 0.077, 0.6405, 0.3646]], "relaxed_in": "r²SCAN+rVV10", "starting_structure": "a guess, made by putting other elements into a known structure and scaling its cell"}, "ground_state": {"method": "r²SCAN+rVV10", "program": "dft", "energy_above_hull_meV_per_atom": 15, "magnetic_order": "none"}, "run_times": {"this_property": ["r²SCAN+rVV10 single point with band energies, 6 runs (24 atoms, 16 k-points): from 13 s (bands at 22 k-points) to 72 s (bands at 320 k-points) on 16 vCPUs (AMD EPYC), summing to 5.2 min.", "r²SCAN+rVV10 single point with band energies (24 atoms, 16 k-points, bands at 2 k-points): 22 s on 4 vCPUs (AMD EPYC).", "BoltzTraP2, band interpolation and Boltzmann transport (24 atoms, 8 bands, 615 irreducible k-points): 10 s on 4 vCPUs (AMD EPYC).", "Together these used 85 vCPU-minutes."]}}